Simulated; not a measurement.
{"property": "cleavage", "host": "AlN", "host_structure": "wurtzite", "plane": "(1 1 -2 0)", "series": ["The cleavage of wurtzite AlN", "The cleavage of wurtzite crystals on (1 1 -2 0)"], "definition": "The work of separation is the energy to part the crystal at a cut, per unit area, and so is the sum of the two new faces' energies. The rigid one moves the two sides apart with no atom relaxed, and the traction is its slope with the opening. The cut is the one with the lowest relaxed work that was found in the plane's own cell, and the lowest work also counts any wider cell that was searched. Griffith's toughness is the stress intensity at which a sharp mode-I crack on this plane releases the lowest work, by anisotropic elasticity in plane strain. It is given as a range over the directions of the crack's front. It leaves out lattice trapping and plastic flow, so a ductile metal's real toughness is far higher. The z axis is the plane's normal, so a slab's upper face is (1 1 -2 0).", "method": "r²SCAN in VASP 6.6.1 (a patched build), on 48 atoms that are 18.6 Å thick, in a cell of 4.98 × 5.38 Å, with about 12.5 Å of vacuum once they're apart. The learned potential PET-MAD ranked 6 cuts of the plane's own cell, and searched the lowest for other forms, in 42 relaxations from shakes and bursts of heat. It searched 3 doubled cells likewise, for reconstructions and stepped cuts, in 861 more. r²SCAN then relaxed the starts that are listed, and every value and structure here is DFT's. No atom was added or removed, and a reconstruction of a longer period would be missed. Forms in which N or O pairs as in a molecule were left out, where there was any other. Proposed forms in which a layer peels off were left out, since in a metastable crystal they begin another phase. So were clean faces on which the search's heat or hard shakes had put an atom on another element's site, or sunk one metal below another, which takes diffusion. The slab's middle, with 16 of its atoms, was held as in the crystal. The rest was relaxed on 25 k-points, and the energy is on 48 k-points, with Gaussian smearing of 0.1 eV and, where its faces differ, a dipole correction. A relaxation had that only if the slab has a gap and its two vacuum levels differ by over 1 eV. The closed cell has the same points in the plane, and its cut was opened by lengthening its third vector, with fewer points along that as it opens. All values are from plane waves to 600 eV and the PAW datasets Al and N_GW_new. Stresses were corrected for the basis's Pulay stress. Moments, parallel on each face, were tried on the atoms that lose bonds, in the rigid cut and in any low slab with a gap under 0.6 eV. A magnetic state is given if it's over 4 meV lower, so where moments are just setting in, a traction can be too high by a few per cent of the peak. PBEsol and r²SCAN+rVV10 repeated the key energies, and the traction at r²SCAN's peak, as single points on its structures, strained to their own lattices, but for r²SCAN+rVV10, which is on r²SCAN's. HSE06 repeated the relaxed work on the unstrained structures and 8 k-points, with r²SCAN's change to the finer mesh added. The other functionals had the starting moments of r²SCAN's magnetic states, and tried no others. Bader's charges are from critic2. Neighbours are listed out to 2.30 Å, or to 1.22 times the nearest one's distance if that is more, and gaps are those on the k-mesh. There is no spin–orbit coupling, zero-point motion or temperature.", "known_errors": "On the cases calculated so far, the main method missed its check against published measurements, most of them taken from abstracts or at second hand: Griffith's toughness was off by 31% (0.18 MPa√m) at the median of 37 measured planes of brittle crystals, and too low in 25, and the order was right in 92% of the pairs whose measurements differ by over 30%. The plane of lowest toughness was one that is seen to cleave most readily in 36 of 47 crystals. In a sample of planes, a finer k-mesh or a thicker slab moved the work by under 1%, but by 3% where a face reconstructs deeply. Single points in a second code, our DFT code, on the same structures gave most works within 2%, and all within about 4%. With dispersion a slab still attracts its images: twice the vacuum raised such functionals' works by up to 0.013 J/m², which is 3% of a layered crystal's. A harder search of the wider cells was then added wherever a wider form competes, except in metallic elements, but such a plane may have a still lower one. The traction is that of the cut of the lowest rigid work, and on the learned potential another cut's peak is over 10% lower in 4% of planes.", "rigid_work_of_separation_J_per_m2": {"r2SCAN": 6.03, "PBEsol": 5.71, "r2SCAN+rVV10": 6.41}, "relaxed_work_of_separation_J_per_m2": {"r2SCAN": 5.07, "PBEsol": 4.84, "r2SCAN+rVV10": 5.47, "HSE06": 4.88}, "agreement_on_the_lowest_work": "The methods span 0.63 J/m², or 12% of their mean size.", "peak_traction_GPa": {"r2SCAN": 45.9, "PBEsol": 43.3, "r2SCAN+rVV10": 46.7}, "agreement_on_the_traction": "The methods span 3.4 GPa, or 8% of their mean size.", "opening_at_the_peak_r2SCAN_ang": 0.51, "Griffith_toughness_r2SCAN_MPa_sqrt_m": [1.34, 1.36], "stiffness_along_the_normal_r2SCAN_GPa": 411, "cut": {"bonds_broken_in_the_cell": "4 Al–N of 1.89 Å", "outermost_atoms": "2 Al + 2 N on both faces", "gap_between_its_atomic_planes_ang": 1.55, "bonds_broken_per_nm2": 14.9, "rigid_work_per_broken_bond_r2SCAN_eV": 2.52}, "perfect_crystal_r2SCAN": {"space_group": "P6_3mc (186)", "conventional_cell_to_which_the_indices_refer": {"a_ang": 3.105, "c_ang": 4.975, "gamma": 120.0}, "gap_eV": 4.93, "atoms": [{"element": "Al", "neighbours_ang": "3 N at 1.887, 1 N at 1.899", "bader_charge_e": 2.41}, {"element": "N", "neighbours_ang": "3 Al at 1.887, 1 Al at 1.899", "bader_charge_e": -2.41}]}, "rigid_opening_r2SCAN": {"columns": ["opening_ang", "energy_J_per_m2", "traction_GPa", "gap_eV"], "rows": ["0 | 0.0 | 0.0 | 4.93", "0.15 | 0.225 | 27.3 | 4.82", "0.3 | 0.749 | 40.8 | 4.68", "0.45 | 1.405 | 45.6 | 4.5", "0.51 | 1.68 | 45.9 | 4.42", "0.6 | 2.09 | 45.2 | 4.29", "0.8 | 2.95 | 40.3 | 3.98", "1.05 | 3.85 | 31.6 | 3.55", "1.4 | 4.745 | 20.0 | 3.02", "1.9 | 5.443 | 9.24 | 2.58", "2.6 | 5.835 | 3.11 | 2.36", "3.6 | 5.993 | 0.68 | 2.36", "apart | 6.031 | – | 2.61"]}, "starts_on_the_coarser_mesh_r2SCAN": [{"start": "the rigid cut", "work_J_per_m2": 5.07, "ended": "as the one given"}, {"start": "a shake of the best", "work_J_per_m2": 5.07}], "relaxed_slab_r2SCAN": {"slab_gap_eV": 3.8, "ionisation_energy_of_the_highest_filled_level_which_may_be_a_surface_state_eV": 6.07, "outermost_atoms_of_either_face": [{"element": "N", "depth_ang": 0.0, "moved_outwards_ang": -0.02, "moved_sideways_ang": 0.03, "neighbours_ang": "1 Al at 1.782, 1 Al at 1.792, 1 Al at 1.850", "bader_charge_e": -2.34}, {"element": "Al", "depth_ang": 0.17, "moved_outwards_ang": -0.19, "moved_sideways_ang": 0.19, "neighbours_ang": "1 N at 1.782, 1 N at 1.792, 1 N at 1.854", "bader_charge_e": 2.35}, {"element": "Al", "depth_ang": 1.49, "moved_outwards_ang": 0.05, "moved_sideways_ang": 0.01, "neighbours_ang": "1 N at 1.850, 1 N at 1.876, 1 N at 1.897, 1 N at 1.921", "bader_charge_e": 2.41}, {"element": "N", "depth_ang": 1.53, "moved_outwards_ang": 0.01, "moved_sideways_ang": 0.01, "neighbours_ang": "1 Al at 1.854, 1 Al at 1.876, 2 Al at 1.902", "bader_charge_e": -2.42}], "structure": {"cell_ang": [[4.975, 0.0, 0.0], [0.0, 5.378, 0.0], [0.0, 0.0, 29.6]], "atoms_ang": ["Al -0.087 3.424 6.440", "Al -2.575 1.954 6.440", "N -1.853 3.586 6.266", "N -4.341 1.792 6.266", "Al 0.018 6.261 7.755", "Al -2.470 4.494 7.755", "N -1.879 6.275 7.795", "N -4.367 4.481 7.795", "Al 0.011 8.958 9.366", "Al -2.477 7.175 9.366", "N -1.891 8.972 9.350", "N -4.378 7.161 9.350", "Al 0.012 11.651 10.904", "Al -2.475 9.860 10.904", "N -1.886 11.652 10.908", "N -4.374 9.859 10.908", "Al 0.011 14.341 12.460", "Al -2.476 12.548 12.460", "N -1.887 14.341 12.460", "N -4.375 12.548 12.460", "Al 0.011 17.030 14.012", "Al -2.476 15.237 14.012", "N -1.887 17.030 14.012", "N -4.375 15.237 14.012", "Al 0.011 19.719 15.565", "Al -2.476 17.926 15.565", "N -1.887 19.719 15.565", "N -4.375 17.926 15.565", "Al 0.011 22.407 17.117", "Al -2.476 20.615 17.117", "N -1.887 22.407 17.117", "N -4.375 20.615 17.117", "Al 0.012 25.096 18.673", "Al -2.475 23.304 18.673", "N -1.886 25.096 18.668", "N -4.374 23.304 18.668", "Al 0.011 27.781 20.210", "Al -2.477 25.997 20.210", "N -1.891 27.794 20.226", "N -4.378 25.984 20.226", "Al 0.018 30.461 21.822", "Al -2.470 28.694 21.822", "N -1.879 30.475 21.781", "N -4.367 28.681 21.781", "Al -0.087 33.001 23.137", "Al -2.575 31.532 23.137", "N -1.853 33.163 23.311", "N -4.341 31.370 23.311"]}}, "run_times": ["r²SCAN relaxation of the crystal, in VASP (4 atoms): 196 s on 16 vCPUs (AMD EPYC).", "a search of cuts and their faces on the learned potential PET-MAD (48 atoms): 226 s on 16 vCPUs (AMD EPYC).", "r²SCAN relaxation of a slab, in VASP (48 atoms): 1,205 s on 32 vCPUs (Intel Xeon).", "r²SCAN relaxation of a slab, from a shake, in VASP (48 atoms): 2,008 s on 32 vCPUs (AMD EPYC).", "r²SCAN single point of the closed cell, in VASP, 2 runs (48 atoms): 81 to 349 s each on 32 vCPUs (AMD EPYC, Intel Xeon).", "r²SCAN single point of a slab, in VASP, 3 runs (48 atoms): 219 to 1,484 s each on 32 vCPUs (AMD EPYC, Intel Xeon).", "r²SCAN single point of a partly opened cut, in VASP, 11 runs (48 atoms): 370 to 953 s each on 32 vCPUs (AMD EPYC, Intel Xeon).", "PBEsol relaxation of the crystal, in VASP (4 atoms): 38 s on 16 vCPUs (AMD EPYC).", "PBEsol single point of the closed cell, in VASP (48 atoms): 219 s on 32 vCPUs (AMD EPYC).", "PBEsol single point of a slab, in VASP, 2 runs (48 atoms): 331 to 443 s each on 32 vCPUs (AMD EPYC, Intel Xeon).", "PBEsol single point of a partly opened cut, in VASP (48 atoms): 320 s on 32 vCPUs (AMD EPYC).", "r²SCAN+rVV10 single point of the closed cell, in VASP (48 atoms): 323 s on 32 vCPUs (AMD EPYC).", "r²SCAN+rVV10 single point of a slab, in VASP, 2 runs (48 atoms): 598 to 839 s each on 32 vCPUs (AMD EPYC).", "r²SCAN+rVV10 single point of a partly opened cut, in VASP (48 atoms): 818 s on 32 vCPUs (AMD EPYC).", "HSE06 single point of the closed cell, in VASP (48 atoms): 1,175 s on 32 vCPUs (AMD EPYC).", "HSE06 single point of a slab, in VASP (48 atoms): 1,734 s on 32 vCPUs (AMD EPYC).", "a search of faces in a wider cell on the learned potential PET-MAD, 3 runs (96 atoms): 2,059 to 2,867 s each on 16 vCPUs (AMD EPYC).", "r²SCAN phonons and stiffness of the unstrained crystal, in VASP (32 atoms): 849 s on 32 vCPUs (AMD EPYC)."]}